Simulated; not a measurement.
{"material": "P-4m2 Si₃Ge(112) [diamond structure (110)] on F-43m BeTe(110)", "family": "junctions of semiconductors and insulators", "design": {"substrate": "BeTe", "film": "Si3Ge", "fit": 1}, "method": "One abrupt interface between two stoichiometric slabs in vacuum, at 0 K, with the film strained to the substrate. Indices are on the axes of each space group's standard setting. Each crystal was relaxed beforehand in r²SCAN+rVV10 in VASP. The learned potential PET-MAD ranked its faces and endings, and with D3 chose the arrangement, and but for magnetic metals and some other magnets set the film's thinning and inner displacements and each slab's far face, which DFT holds as they are. r²SCAN+rVV10 in our DFT code (PAW, 480 eV, dipole correction) relaxed up to 6 Å on each side of the interface, and the same atoms of each slab alone, for up to three pairs of endings. The values are those of the pair with the highest work of separation less the cost of its two cuts, which is the potential's less what the bare slabs gain in DFT. Band edges are those of the unstrained bulk crystals in HSE06, plus any spin–orbit shift from r²SCAN in VASP, lined up by the atoms' potentials in each slab's middle, and followed to the interface along any field there.", "check_against_measurements": {"summary": "The valence offsets were compared with published measurements on 103 pairs, whatever face was measured, and the conduction offsets on 40, many of them derived from measured gaps. They were 0.91 and 0.93 eV off (root mean square). Half of the valence offsets were within 0.38 eV, but 19 missed by over 1 eV, and the worst by 3.9 eV. Sorted afterwards, those with a face that is said to be made neutral by a partly filled plane, or with a warning of a field, did no better than predicting no change, and those with a gap of over 6 eV were about 1.2 eV off. The work and the dipole are unchecked. About a fifth of the library was added after this comparison: most of its magnets, ordered alloys and semimetals, every crystal of over 24 atoms, and those with Pr, Nd or a noble gas.", "properties": {"valence offset": {"bar": "missed, with a mean error in a change of 0.92 eV, against a bar of 0.35 and 1.76 for predicting no change", "least_change_taken_as_resolved": "0.95 eV"}, "conduction offset": {"bar": "missed, with a mean error in a change of 0.70 eV, against a bar of 0.35 and 1.42 for predicting no change", "least_change_taken_as_resolved": "0.95 eV"}}}, "known_limit": "Our DFT code often warns that a k-mesh, which is shifted off Γ, lacks the crystal's symmetry. For 107 bulk crystals with that warning, the HSE06 gaps were within 0.1 eV of VASP's. Its effect on the slabs is untested.", "warnings": ["Si₃Ge is a small ordered cell, which stands for a crystal whose mixed atoms are usually disordered. Its gap and band edges may differ from a random one's by a few tenths of an eV.", "Nothing tests how far the two crystals would react in time, or whether this interface could be grown. Other faces, endings or oxygen contents can give very different values."], "substrate": {"formula": "BeTe", "space_group": "F-43m", "lattice_lengths_A": [5.645, 5.645, 5.645], "face": "(110)", "cells_in_the_ending": 1, "outer_planes_before_relaxing": "BeTe, BeTe at 2.0 Å", "on_the_relaxed_bare_face": "each element's outermost atom lies at a depth of 0.0 Å for Te and 0.6 Å for Be", "hse06_gap_eV": 2.38, "r2scan_rvv10_gap_without_spin_orbit_coupling_eV": 2.3, "spin_orbit_coupling_included": true, "bare_ionisation_energy_eV": 5.42, "bare_electron_affinity_eV": 3.03}, "film": {"formula": "Si3Ge", "space_group": "P-4m2", "lattice_lengths_A": [3.868, 3.868, 5.496], "face": "(112)", "cells_in_the_ending": 1, "outer_planes_before_relaxing": "Si₃Ge, Si₃Ge at 2.0 Å", "on_the_relaxed_bare_face": "each element's outermost atom lies at a depth of 0.0 Å for Ge and 0.2 Å for Si", "note": "The lattice lengths are the unstrained crystal's, and the bare levels the strained film's.", "hse06_gap_eV": 0.82, "r2scan_rvv10_gap_without_spin_orbit_coupling_eV": 0.47, "spin_orbit_coupling_included": true, "bare_ionisation_energy_eV": 5.4, "bare_electron_affinity_eV": 4.58}, "fit": "1 cell of Si₃Ge(112) on 2 of BeTe(110), with [1-10] along [001], in 45.1 Å² and 92 atoms; the film is strained by +3.2% and +2.9% in the plane and −1.5% along its normal", "values": {"valence_offset_eV": 0.57, "conduction_offset_eV": -0.99, "work_of_separation_J_per_m2": 1.78, "shortest_distance_across_A": 2.23, "interface_dipole_eV": 0.56, "alignment": "straddling (type I), with the lower conduction edge in Si₃Ge and the higher valence edge in Si₃Ge"}, "standard_errors": {}, "definitions": {"valence_offset_eV": "The film's valence edge less the substrate's.", "conduction_offset_eV": "The film's conduction edge less the substrate's.", "work_of_separation_J_per_m2": "The energy to part the interface into two relaxed slabs, with the film still strained.", "shortest_distance_across_A": "The shortest distance between an atom of the substrate and one of the film.", "interface_dipole_eV": "How far joining raises the film's levels against the substrate's, from where a common vacuum level puts them."}, "search": ["the learned potential PET-MAD, with D3's dispersion, relaxed 32 placings, and has a work of separation of 1.82 J/m² for this one", "BeTe ends, before relaxing and in one cell of its face, in BeTe, BeTe at 2.0 Å", "Si₃Ge ends, before relaxing and in one cell of its face, in Si₃Ge, Si₃Ge at 2.0 Å", "Si₃Ge's indices are on its ordered cell's axes, and its (112) is the (110) face of its parent diamond structure", "the far face of Si₃Ge, away from the interface, is capped with hydrogen, which the count of atoms includes"], "other_endings": [], "bonding": "shortest distance across 2.23 Å (Si–Be, the film's atom first); contacts within 1.17 times their covalent radii and 0.7 Å of both atoms' shortest: Si–Be 2.2 per nm² at 2.23 Å, Ge–Be 2.2 per nm² at 2.24 Å, Si–Te 4.4 per nm² at 2.61–2.62 Å", "structure": {"cell_A": [[0.0, 5.645, 0.0], [-7.983, 0.0, 0.0], [0.0, 0.0, 56.0]], "symbols": "Be Te Be Te Be Te Be Te Be Te Be Te Be Te Be Te Be Te Be Te Be Te Be Te Be Te Be Te Be Te Be Te Be Te Be Te Be Te Be Te Si Ge Si Si Si Ge Si Si Si Ge Si Si Si Ge Si Si Si Ge Si Si Si Ge Si Si Si Ge Si Si Si Ge Si Si Si Ge Si Si Si Ge Si Si Si Ge Si Si Si Ge Si Si H H H H", "substrate_atoms": 40, "positions_from_the_learned_potential_A": [[-1.99, 2.41, 7.51], [-3.99, 1.3, 6.87], [-3.99, 0.01, 8.95], [-1.99, 4.24, 9.03], [-1.99, 2.81, 11.02], [-3.99, 1.4, 11.0], [-3.99, 0.0, 12.99], [-2.0, 4.23, 12.99], [-2.0, 2.82, 14.99], [-3.99, 1.41, 14.99], [-3.99, 0.0, 16.99], [-2.0, 4.23, 16.99], [-2.0, 2.82, 18.98], [-3.99, 1.41, 18.98], [-3.99, 0.01, 20.96], [-2.0, 4.24, 20.97], [-1.99, 2.82, 22.94], [-3.99, 1.41, 22.95], [-4.0, 0.07, 25.0], [-1.99, 4.28, 24.91], [-5.98, 2.41, 7.51], [-7.98, 1.3, 6.87], [-7.98, 0.01, 8.95], [-5.98, 4.24, 9.03], [-5.99, 2.81, 11.02], [-7.98, 1.4, 11.0], [0.0, 0.0, 12.99], [-5.99, 4.23, 12.99], [-5.99, 2.82, 14.99], [-7.98, 1.41, 14.99], [-7.98, 0.0, 16.99], [-5.99, 4.23, 16.99], [-5.99, 2.82, 18.98], [0.0, 1.41, 18.98], [-0.0, 0.0, 20.96], [-5.99, 4.24, 20.97], [-5.99, 2.81, 22.94], [-0.0, 1.41, 22.95], [-7.98, 0.11, 25.03], [-6.0, 4.28, 24.91], [-0.07, 5.6, 47.86], [-6.02, 4.32, 47.84], [-2.06, 4.3, 47.82], [-4.02, 0.02, 47.82], [-2.07, 2.82, 45.99], [-0.05, 1.46, 45.99], [-4.05, 1.47, 45.97], [-6.02, 2.84, 45.96], [-4.08, 0.02, 44.09], [-2.05, 4.29, 44.08], [-6.05, 4.28, 44.07], [-0.03, 0.03, 44.05], [-6.08, 2.84, 42.18], [-4.05, 1.47, 42.18], [-0.07, 1.46, 42.16], [-2.03, 2.86, 42.15], [-0.08, 0.01, 40.27], [-6.03, 4.3, 40.27], [-2.06, 4.28, 40.25], [-4.02, 0.04, 40.25], [-2.07, 2.84, 38.36], [-0.04, 1.47, 38.36], [-4.04, 1.46, 38.34], [-6.0, 2.86, 38.34], [-4.06, 0.01, 36.46], [-2.02, 4.3, 36.45], [-6.03, 4.28, 36.43], [-0.01, 0.04, 36.43], [-6.04, 2.84, 34.55], [-4.01, 1.47, 34.54], [-0.03, 1.46, 34.53], [-1.99, 2.86, 34.52], [-0.05, 0.01, 32.64], [-6.0, 4.3, 32.63], [-2.02, 4.28, 32.62], [-3.98, 0.04, 32.61], [-2.03, 2.85, 30.73], [-0.01, 1.46, 30.71], [-4.01, 1.47, 30.72], [-5.98, 2.85, 30.7], [-4.03, 0.05, 28.81], [-2.01, 4.31, 28.82], [-6.0, 4.31, 28.82], [-7.97, 0.04, 28.77], [-6.01, 2.77, 27.03], [-4.01, 1.39, 26.81], [-7.98, 1.42, 26.83], [-1.99, 2.74, 27.0], [-0.07, 0.77, 49.11], [-6.0, 3.48, 49.13], [-2.09, 3.52, 49.1], [-4.01, 0.82, 49.08]], "relaxed_positions_A": [[-1.99, 2.41, 7.51], [-3.99, 1.3, 6.87], [-3.99, 0.01, 8.95], [-1.99, 4.24, 9.03], [-1.99, 2.81, 11.02], [-3.99, 1.4, 11.0], [-3.99, 0.0, 12.99], [-2.0, 4.23, 12.99], [-2.0, 2.82, 14.99], [-3.99, 1.41, 14.99], [-3.99, 0.0, 16.99], [-2.0, 4.23, 16.99], [-2.0, 2.82, 18.98], [-3.99, 1.41, 18.98], [-3.99, 0.0, 20.97], [-2.0, 4.24, 20.97], [-2.0, 2.82, 22.95], [-3.99, 1.41, 22.96], [-4.0, 0.07, 25.01], [-1.99, 4.28, 24.92], [-5.98, 2.41, 7.51], [-7.98, 1.3, 6.87], [-7.98, 0.01, 8.95], [-5.98, 4.24, 9.03], [-5.99, 2.81, 11.02], [-7.98, 1.4, 11.0], [0.0, 0.0, 12.99], [-5.99, 4.23, 12.99], [-5.99, 2.82, 14.99], [-7.98, 1.41, 14.99], [-7.98, 0.0, 16.99], [-5.99, 4.23, 16.99], [-5.99, 2.82, 18.98], [0.0, 1.41, 18.98], [-0.0, 0.0, 20.97], [-5.99, 4.24, 20.97], [-5.99, 2.81, 22.95], [-0.0, 1.41, 22.96], [-7.98, 0.11, 25.04], [-6.0, 4.28, 24.91], [-0.07, 5.61, 47.89], [-6.01, 4.32, 47.88], [-2.06, 4.31, 47.86], [-4.01, 0.02, 47.86], [-2.06, 2.83, 46.03], [-0.04, 1.47, 46.03], [-4.04, 1.47, 46.0], [-6.01, 2.85, 46.0], [-4.07, 0.02, 44.13], [-2.04, 4.3, 44.12], [-6.04, 4.28, 44.1], [-0.02, 0.03, 44.09], [-6.07, 2.84, 42.22], [-4.04, 1.48, 42.21], [-0.06, 1.46, 42.2], [-2.02, 2.87, 42.19], [-0.07, 0.02, 40.31], [-6.02, 4.3, 40.3], [-2.05, 4.29, 40.29], [-4.01, 0.05, 40.28], [-2.06, 2.84, 38.4], [-0.03, 1.48, 38.4], [-4.03, 1.46, 38.38], [-6.0, 2.87, 38.37], [-4.05, 0.02, 36.49], [-2.01, 4.3, 36.49], [-6.02, 4.29, 36.47], [0.0, 0.05, 36.46], [-6.03, 2.84, 34.58], [-4.0, 1.48, 34.58], [-0.02, 1.46, 34.56], [-1.99, 2.87, 34.56], [-0.04, 0.02, 32.67], [-5.99, 4.3, 32.67], [-2.01, 4.29, 32.65], [-3.97, 0.05, 32.65], [-2.03, 2.85, 30.76], [-0.01, 1.47, 30.74], [-4.0, 1.47, 30.74], [-5.98, 2.86, 30.73], [-4.03, 0.05, 28.83], [-2.01, 4.31, 28.83], [-5.99, 4.31, 28.84], [-7.97, 0.05, 28.8], [-6.01, 2.77, 27.04], [-4.01, 1.39, 26.82], [-7.98, 1.41, 26.84], [-1.99, 2.73, 27.03], [-0.07, 0.77, 49.15], [-5.99, 3.48, 49.17], [-2.08, 3.52, 49.13], [-4.0, 0.82, 49.12]], "largest_force_eV_per_A": 0.016}, "run_times": ["structure search with the learned potential PET-MAD and D3 (92 atoms): 131 s on 16 vCPUs (Intel Xeon).", "r²SCAN+rVV10 potentials and edges of a bulk crystal in our DFT code, 2 runs (2 to 4 atoms): 4 s each on 16 vCPUs (AMD EPYC).", "HSE06 band edges of a bulk crystal in our DFT code, 2 runs (2 to 4 atoms): 6 to 7 s each on 16 vCPUs (AMD EPYC, Intel Xeon).", "r²SCAN+rVV10 relaxation of a slab in our DFT code, 3 runs (40 to 92 atoms): 29 to 141 s each on 16 vCPUs (AMD EPYC).", "r²SCAN+rVV10 single point of a slab in our DFT code, 3 runs (40 to 92 atoms): 27 to 100 s each on 16 vCPUs (AMD EPYC)."]}